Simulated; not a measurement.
{"material": "Fm-3m Fe₃Al(110) on Pa-3 MgTe₂(110)", "family": "metals on semiconductors and insulators", "design": {"substrate": "MgTe2", "film": "Fe3Al", "fit": 1}, "method": "One abrupt interface between two stoichiometric slabs in vacuum, at 0 K, with the film strained to the substrate. Indices are on the axes of each space group's standard setting. Each crystal was relaxed beforehand in r²SCAN+rVV10 in VASP. The learned potential PET-MAD ranked its faces and endings, and with D3 chose the arrangement, and but for magnetic metals and some other magnets set the film's thinning and inner displacements and each slab's far face, which DFT holds as they are. r²SCAN+rVV10 in our DFT code (PAW, 480 eV, dipole correction) relaxed up to 6 Å on each side of the interface, and the same atoms of each slab alone, for up to three pairs of endings. The values are those of the pair with the highest work of separation less the cost of its two cuts, which is the potential's less what the bare slabs gain in DFT. Band edges are those of the unstrained bulk crystals in HSE06, plus any spin–orbit shift from r²SCAN in VASP, lined up by the atoms' potentials in each slab's middle, and followed to the interface along any field there.", "check_against_measurements": {"summary": "The barriers were compared with published measurements on 249 pairs, whatever face was measured and with a pair's two barriers related by its measured gap, and were 0.45 eV off for electrons and 0.53 for holes (root mean square), with the largest misses on wide gaps. Their differences between two substrates under one metal beat predicting none, though for electrons only narrowly without the gaps of over 5 eV, but those between two metals on one substrate didn't: they were 0.44 eV off against 0.38, though 70% of those measured at 0.2 eV or more had the right sign. The works were compared with those of 62 pairs, mostly from liquid drops on ceramics or glass and then raised by 28% (the median by which the solid metals' calculated surface energies exceed their liquids' measured surface tensions), and were 0.76 J/m² too high on average, most of all on nitrides, SiC and diamond, and their differences were worse than predicting none (1.04 against 0.54 J/m²). The dipole is unchecked. Where two metals' barriers were calculated to differ by 0.65 eV or more, the measured difference was typically a third of that, so a ranking of metals is the calculation's, and may not hold in real contacts. The 25 electron barriers that were calculated at 0.6 eV or less, with 1.5 eV or more for holes, were 0.5 eV too low on average. About a fifth of the library was added after this comparison: most of its magnets, ordered alloys and semimetals, every crystal of over 24 atoms, and those with Pr, Nd or a noble gas. Eleven electron barriers with those metals, seven of them Cr's, were then 0.77 eV off, or 0.43 without Cr on BN, which was 2.2 eV too low. Three more were stopped unfinished.", "properties": {"electron barrier": {"bar": "missed, with an error in a change of substrate of 0.63 eV, against a bar of 0.40 and 1.31 for predicting no change", "least_change_taken_as_resolved": "0.65 eV"}, "hole barrier": {"bar": "missed, with an error in a change of substrate of 0.80 eV, against a bar of 0.40 and 1.71 for predicting no change", "least_change_taken_as_resolved": "0.8 eV"}}, "failed": {"a barrier's change between two metals on one substrate": "an error of 0.44 eV, against a bar of 0.40 and 0.38 for predicting no change", "work of separation": "an error in a change of 1.04 J/m², against a bar of 0.45 and 0.54 for predicting no change"}}, "known_limit": "Against measurements of liquid metals on crystals with a gap, this method's works of separation did worse than predicting no change. They are those of ideal, clean faces, and can be many times the measured ones, above all on diamond, SiC and nitrides.", "warnings": ["r²SCAN often makes a magnetic metal's moments too large, as it may Fe₃Al's.", "Nothing tests how far the two crystals would react in time, or whether this interface could be grown. Other faces, endings or oxygen contents can give very different values."], "caution": "Some of these results are doubtful; see the notes after them.", "substrate": {"formula": "MgTe2", "space_group": "Pa-3", "lattice_lengths_A": [7.043, 7.043, 7.043], "face": "(110)", "cells_in_the_ending": 1, "outer_planes_before_relaxing": "Te, Mg₂Te₂ at 1.1 Å, Te₂ at 2.4 Å (the cut goes through a plane of Te₂, and leaves it partly filled, with Te)", "on_the_relaxed_bare_face": "each element's outermost atom lies at a depth of 0.0 Å for Te and 1.5 Å for Mg", "hse06_gap_eV": 1.74, "r2scan_rvv10_gap_without_spin_orbit_coupling_eV": 1.33, "spin_orbit_coupling_included": true, "bare_ionisation_energy_eV": 5.43, "bare_electron_affinity_eV": 3.69}, "film": {"formula": "Fe3Al", "space_group": "Fm-3m", "lattice_lengths_A": [5.755, 5.755, 5.755], "face": "(110)", "cells_in_the_ending": 1, "outer_planes_before_relaxing": "Fe₃Al, Fe₃Al at 2.0 Å", "on_the_relaxed_bare_face": "each element's outermost atom lies at a depth of 0.0 Å for Al and 0.0 Å for Fe", "note": "The lattice lengths are the unstrained crystal's, and the bare levels the strained film's.", "bare_work_function_eV": 4.84}, "fit": "3 cells of Fe₃Al(110) on 1 of MgTe₂(110), with [1-1-2] along [001], in 70.2 Å² and 126 atoms; the film is strained by −0.1% and −0.1% in the plane and +0.1% along its normal", "values": {"electron_barrier_eV": 0.69, "hole_barrier_eV": 1.05, "work_of_separation_J_per_m2": 2.02, "shortest_distance_across_A": 2.52, "interface_dipole_eV": 0.46}, "standard_errors": {}, "definitions": {"electron_barrier_eV": "The substrate's conduction edge less the Fermi level.", "hole_barrier_eV": "The Fermi level less the substrate's valence edge.", "work_of_separation_J_per_m2": "The energy to part the interface into two relaxed slabs, with the film still strained.", "shortest_distance_across_A": "The shortest distance between an atom of the substrate and one of the film.", "interface_dipole_eV": "How far joining raises the film's levels against the substrate's, from where a common vacuum level puts them."}, "search": ["the learned potential PET-MAD, with D3's dispersion, relaxed 32 placings, and has a work of separation of 2.32 J/m² for this one", "MgTe₂ ends, before relaxing and in one cell of its face, in Te, Mg₂Te₂ at 1.1 Å, Te₂ at 2.4 Å (the cut goes through a plane of Te₂, and leaves it partly filled, with Te)", "Fe₃Al ends, before relaxing and in one cell of its face, in Fe₃Al, Fe₃Al at 2.0 Å", "the potential has no spin, and was given Cr in place of Fe", "in the search, magnetic Fe₃Al kept its bulk's structure throughout"], "other_endings": [], "bonding": "shortest distance across 2.52 Å (Fe–Te, the film's atom first); contacts within 1.17 times their covalent radii and 0.7 Å of both atoms' shortest: Fe–Te 17.1 per nm² at 2.52–2.91 Å, Fe–Mg 5.7 per nm² at 2.77–2.95 Å, Al–Te 1.4 per nm² at 2.78 Å, Al–Mg 2.9 per nm² at 2.92–3.06 Å", "magnetism": ["bulk Fe₃Al is ferromagnetic, with 2.6 µB on Fe and 7.3 µB for each formula unit, which came lowest from 10 collinear starts in VASP's r²SCAN before it was relaxed, by 131 meV for each magnetic atom; longer and non-collinear orders weren't tried, and the real crystal's may differ", "in our DFT code's spheres, which differ from VASP's, its magnetic atoms nearest the interface have 2.5 to 2.9 µB on Fe, against 2.7 to 2.9 µB on Fe at the bare face; inside the slab they have 2.6 µB on Fe", "with spins started as in the bulk, the joined cell has 135.2 µB, and its parts 136.9"], "moments_of_the_structures_atoms_bohr_magnetons": [0.0, -0.0, 0.0, 0.0, 0.0, -0.0, 0.0, 0.0, -0.0, -0.0, -0.0, -0.0, 0.0, -0.0, 0.0, -0.0, -0.0, 0.0, -0.0, -0.0, 0.0, 0.0, -0.0, -0.0, -0.0, -0.0, 0.0, -0.0, 0.0, -0.0, 0.0, -0.0, -0.0, -0.0, -0.0, 0.0, 0.0, 0.0, 0.0, -0.0, -0.0, 0.0, 0.0, 0.0, -0.0, -0.0, 0.0, -0.01, -0.03, -0.03, -0.02, 0.03, 0.03, -0.0, 2.85, 2.86, 2.86, -0.14, 2.62, 2.55, 2.55, -0.11, 2.62, 2.64, 2.63, -0.11, 2.67, 2.53, 2.54, -0.12, 2.6, 2.87, 2.85, -0.1, 2.88, 2.67, 2.57, -0.09, 2.85, 2.86, 2.86, -0.13, 2.62, 2.56, 2.56, -0.11, 2.64, 2.62, 2.61, -0.11, 2.61, 2.57, 2.55, -0.11, 2.62, 2.51, 2.53, -0.1, 2.85, 2.48, 2.53, -0.1, 2.85, 2.86, 2.86, -0.13, 2.63, 2.55, 2.55, -0.11, 2.62, 2.62, 2.63, -0.11, 2.69, 2.51, 2.5, -0.11, 2.53, 2.57, 2.49, -0.11, 2.83, 2.56, 2.61, -0.12], "structure": {"cell_A": [[7.043, 0.0, 0.0], [0.0, 9.96, 0.0], [0.0, 0.0, 48.0]], "symbols": "Te Mg Mg Te Te Te Te Mg Mg Te Te Te Te Mg Mg Te Te Te Te Mg Mg Te Te Te Te Mg Mg Te Te Te Te Mg Mg Te Te Te Te Mg Mg Te Te Te Te Mg Mg Te Te Te Te Mg Mg Te Te Te Fe Fe Fe Al Fe Fe Fe Al Fe Fe Fe Al Fe Fe Fe Al Fe Fe Fe Al Fe Fe Fe Al Fe Fe Fe Al Fe Fe Fe Al Fe Fe Fe Al Fe Fe Fe Al Fe Fe Fe Al Fe Fe Fe Al Fe Fe Fe Al Fe Fe Fe Al Fe Fe Fe Al Fe Fe Fe Al Fe Fe Fe Al Fe Fe Fe Al", "substrate_atoms": 54, "positions_from_the_learned_potential_A": [[4.68, 4.92, 6.99], [6.94, 0.11, 8.63], [7.02, 5.01, 8.54], [2.59, 1.09, 8.15], [4.37, 8.89, 8.07], [2.85, 5.05, 9.1], [6.17, 2.6, 9.63], [3.57, 7.52, 10.57], [3.38, 2.48, 10.62], [6.23, 6.39, 10.83], [0.88, 8.56, 10.75], [0.77, 2.49, 11.88], [4.3, 0.02, 12.02], [0.0, 4.98, 13.17], [0.0, 0.0, 13.17], [2.72, 6.11, 13.17], [4.32, 3.85, 13.17], [2.72, 0.0, 14.3], [6.25, 7.47, 14.54], [3.52, 2.49, 15.66], [3.52, 7.47, 15.66], [6.25, 1.36, 15.66], [0.8, 3.62, 15.66], [0.8, 7.47, 16.79], [4.32, 4.98, 17.03], [0.0, 0.0, 18.15], [0.0, 4.98, 18.15], [2.72, 1.13, 18.15], [4.32, 8.83, 18.15], [2.72, 4.98, 19.28], [6.25, 2.49, 19.52], [3.52, 7.47, 20.64], [3.52, 2.49, 20.64], [6.25, 6.34, 20.64], [0.8, 8.6, 20.64], [0.8, 2.49, 21.77], [4.32, 0.0, 22.01], [0.0, 4.98, 23.13], [0.0, 0.0, 23.13], [2.72, 6.11, 23.13], [4.32, 3.85, 23.13], [2.63, 9.78, 24.26], [6.26, 7.53, 24.59], [3.35, 2.38, 25.3], [3.56, 7.38, 25.56], [5.74, 1.4, 26.26], [0.93, 3.6, 25.83], [0.91, 7.83, 26.77], [3.33, 4.89, 26.83], [6.7, 9.78, 28.35], [4.63, 2.98, 28.37], [2.11, 1.41, 28.72], [4.32, 8.11, 28.73], [6.72, 4.96, 28.75], [4.4, 3.13, 41.01], [4.4, 5.62, 41.01], [2.05, 3.96, 41.01], [2.05, 1.47, 41.01], [0.88, 3.13, 38.97], [3.22, 2.3, 38.97], [5.57, 3.96, 38.97], [3.22, 4.79, 38.97], [4.4, 3.13, 36.94], [4.4, 5.62, 36.94], [2.05, 3.96, 36.94], [2.05, 1.47, 36.94], [0.88, 3.13, 34.9], [3.22, 2.3, 34.9], [5.57, 3.96, 34.9], [3.22, 4.79, 34.9], [4.4, 3.13, 32.86], [4.4, 5.62, 32.86], [2.05, 3.96, 32.86], [2.05, 1.47, 32.86], [0.88, 3.13, 30.83], [3.22, 2.3, 30.83], [5.57, 3.96, 30.83], [3.22, 4.79, 30.83], [6.74, 9.78, 41.01], [6.74, 2.3, 41.01], [4.4, 0.64, 41.01], [4.4, 8.12, 41.01], [3.22, 9.78, 38.97], [5.57, 8.94, 38.97], [0.88, 0.64, 38.97], [5.57, 1.47, 38.97], [6.74, 9.78, 36.94], [6.74, 2.3, 36.94], [4.4, 0.64, 36.94], [4.4, 8.12, 36.94], [3.22, 9.78, 34.9], [5.57, 8.94, 34.9], [0.88, 0.64, 34.9], [5.57, 1.47, 34.9], [6.74, 9.78, 32.86], [6.74, 2.3, 32.86], [4.4, 0.64, 32.86], [4.4, 8.12, 32.86], [3.22, 9.78, 30.83], [5.57, 8.94, 30.83], [0.88, 0.64, 30.83], [5.57, 1.47, 30.83], [2.05, 6.45, 41.01], [2.05, 8.94, 41.01], [6.74, 7.28, 41.01], [6.74, 4.79, 41.01], [5.57, 6.45, 38.97], [0.88, 5.62, 38.97], [3.22, 7.28, 38.97], [0.88, 8.12, 38.97], [2.05, 6.45, 36.94], [2.05, 8.94, 36.94], [6.74, 7.28, 36.94], [6.74, 4.79, 36.94], [5.57, 6.45, 34.9], [0.88, 5.62, 34.9], [3.22, 7.28, 34.9], [0.88, 8.12, 34.9], [2.05, 6.45, 32.86], [2.05, 8.94, 32.86], [6.74, 7.28, 32.86], [6.74, 4.79, 32.86], [5.57, 6.45, 30.83], [0.88, 5.62, 30.83], [3.22, 7.28, 30.83], [0.88, 8.12, 30.83]], "relaxed_positions_A": [[4.68, 4.92, 6.99], [6.94, 0.11, 8.63], [7.02, 5.01, 8.54], [2.59, 1.09, 8.15], [4.37, 8.89, 8.07], [2.85, 5.05, 9.1], [6.17, 2.6, 9.63], [3.57, 7.52, 10.57], [3.38, 2.48, 10.62], [6.23, 6.39, 10.83], [0.88, 8.56, 10.75], [0.77, 2.49, 11.88], [4.3, 0.02, 12.02], [0.0, 4.98, 13.17], [0.0, 0.0, 13.17], [2.72, 6.11, 13.17], [4.32, 3.85, 13.17], [2.72, 0.0, 14.3], [6.25, 7.47, 14.54], [3.52, 2.49, 15.66], [3.52, 7.47, 15.66], [6.25, 1.36, 15.66], [0.8, 3.62, 15.66], [0.8, 7.47, 16.79], [4.32, 4.98, 17.03], [0.0, 0.0, 18.15], [0.0, 4.98, 18.15], [2.72, 1.13, 18.15], [4.32, 8.83, 18.15], [2.72, 4.98, 19.28], [6.25, 2.49, 19.52], [3.52, 7.47, 20.64], [3.52, 2.49, 20.64], [6.25, 6.34, 20.64], [0.8, 8.6, 20.64], [0.8, 2.49, 21.77], [4.32, 0.0, 22.01], [0.0, 4.98, 23.13], [0.0, 0.0, 23.13], [2.72, 6.11, 23.13], [4.32, 3.85, 23.13], [2.74, 9.84, 24.32], [6.35, 7.53, 24.56], [3.29, 2.52, 25.46], [3.68, 7.35, 25.57], [6.01, 1.39, 25.88], [0.69, 3.57, 25.59], [1.06, 7.76, 26.7], [3.79, 4.92, 27.01], [7.08, 9.87, 28.22], [5.24, 2.94, 28.27], [2.47, 1.61, 28.63], [4.6, 8.25, 28.67], [7.18, 5.07, 28.84], [4.51, 3.6, 40.88], [4.51, 6.09, 40.88], [2.17, 4.43, 40.88], [2.17, 1.94, 40.88], [0.99, 3.6, 38.84], [3.34, 2.77, 38.84], [5.69, 4.43, 38.84], [3.34, 5.26, 38.84], [4.51, 3.6, 36.81], [4.51, 6.09, 36.81], [2.17, 4.43, 36.81], [2.17, 1.94, 36.81], [1.17, 3.4, 34.74], [3.5, 2.53, 34.79], [5.85, 4.18, 34.8], [3.5, 5.04, 34.72], [4.79, 3.19, 32.82], [4.56, 5.64, 32.4], [2.48, 4.19, 32.5], [2.4, 1.64, 32.71], [1.1, 3.18, 30.62], [3.64, 2.63, 30.73], [5.73, 4.06, 30.76], [3.56, 5.01, 29.79], [6.86, 10.24, 40.88], [6.86, 2.77, 40.88], [4.51, 1.11, 40.88], [4.51, 8.58, 40.88], [3.34, 10.24, 38.84], [5.69, 9.41, 38.84], [0.99, 1.11, 38.84], [5.69, 1.94, 38.84], [6.86, 10.24, 36.81], [6.86, 2.77, 36.81], [4.51, 1.11, 36.81], [4.51, 8.58, 36.81], [3.48, 10.03, 34.77], [5.84, 9.16, 34.77], [1.16, 0.9, 34.76], [5.86, 1.69, 34.77], [7.09, 9.92, 32.72], [7.14, 2.46, 32.74], [4.72, 0.74, 32.75], [4.77, 8.21, 32.72], [3.57, 9.92, 30.72], [5.99, 9.13, 30.66], [1.16, 0.72, 30.66], [5.91, 1.59, 30.76], [2.17, 6.92, 40.88], [2.17, 9.41, 40.88], [6.86, 7.75, 40.88], [6.86, 5.26, 40.88], [5.69, 6.92, 38.84], [0.99, 6.09, 38.84], [3.34, 7.75, 38.84], [0.99, 8.58, 38.84], [2.17, 6.92, 36.81], [2.17, 9.41, 36.81], [6.86, 7.75, 36.81], [6.86, 5.26, 36.81], [5.82, 6.67, 34.73], [1.13, 5.86, 34.8], [3.5, 7.55, 34.81], [1.15, 8.36, 34.75], [2.34, 6.71, 32.85], [2.42, 9.12, 32.72], [7.07, 7.42, 32.73], [7.04, 4.93, 32.76], [6.03, 6.68, 30.66], [1.45, 5.78, 30.87], [3.5, 7.3, 30.79], [1.22, 8.23, 30.69]], "largest_force_eV_per_A": 0.069}, "notes_on_the_results": {"warnings": ["MgTe₂'s bare levels, and so the dipole, are those of its partly filled plane, and may be far from a real surface's. So may the line-up, where the crystals hardly bond.", "The joined cell has rearranged, moving an atom of Mg in MgTe₂ by 2.7 Å, and another search could end elsewhere."]}, "run_times": ["structure search with the learned potential PET-MAD and D3 (126 atoms): 352 s on 16 vCPUs (AMD EPYC).", "r²SCAN+rVV10 potentials and edges of a bulk crystal in our DFT code (12 atoms): 6 s on 16 vCPUs (AMD EPYC).", "HSE06 band edges of a bulk crystal in our DFT code (12 atoms): 18 s on 16 vCPUs (AMD EPYC).", "r²SCAN+rVV10 relaxation of a slab in our DFT code, 4 runs (54 to 126 atoms): 64 to 3,674 s each on 16 vCPUs (AMD EPYC, Intel Xeon).", "r²SCAN+rVV10 single point of a slab in our DFT code (126 atoms): 636 s on 60 vCPUs (Intel Xeon).", "r²SCAN+rVV10 single point of a slab in our DFT code, 2 runs (54 to 72 atoms): 89 to 303 s each on 16 vCPUs (AMD EPYC, Intel Xeon)."]}